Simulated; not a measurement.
{"series": "Wet etching by F⁻, with 3 further water molecules: Si(OH)–CH₂SiH₃, with OH or CH₂SiH₃ on the centre", "what_changes": "the number of CH₂SiH₃ groups on the centre", "about": "These values are gathered from the members' own records, and the series may have further members that aren't given here. A pair of members is compared in the methods that have both. The methods disagree on it if two put it in opposite orders, each by more than any stated margin, and it's otherwise too close to tell if one is within that margin. Signs are counted likewise. A percentage is null where the mean size is within the margin. Agreement between methods doesn't show that they're right.", "quantities": [{"quantity": "the free-energy barrier at 25 °C, in kJ/mol, as the largest rise from the separate reactants, their complex or an intermediate", "methods_and_checks": ["Each cluster is a free molecule, whose name gives the bond that breaks after a dash, or as atoms 1 and 2 of its SMILES, and one step's rate isn't a film's etch rate. The functionals' values are def2-TZVPD single points by PySCF 2.15.1, in SMD water unless another continuum is named, on B3LYP-D4's structures, which a learned potential proposed, and with B3LYP-D4's vibrations. Any CCSD(T) is Psi4 1.11's DLPNO, with MP2's correction to the basis limit and ωB97M-V's solvation. The separate reactants are the cluster alone, and the etchant with its waters, each at 1 mol/L but for water, which is pure. Every method's barrier is along the path whose top is the lowest found by ωB97M-V, though it may start from a minimum beside that path, and every method's highest free energy is on that same path, which needn't be the lowest by the other methods. These calculations missed their check against measurements. ωB97M-V's barriers are 13 kJ/mol (17%) off on average for molecules in water, and order 49 of 53 clearly different pairs rightly, but its differences are about as far off as the measured ones are large. Against films' etch rates it's 27 kJ/mol (30%) off for Si, Ge and their compounds, and 44 (54%) too low for metals' oxides. It orders only 24 of 35 clear pairs of films rightly, and wrongly makes nitride faster than silica in dilute HF, and Ge slower than Si in H₂O₂."], "members": [{"member": "Si(OH)₃–CH₂SiH₃", "note": "Associative.", "ωB97M-V": 136.3, "PBE0-D3(BJ)": 135.0, "r²SCAN-D4": 125.7, "LC-ωPBE-D3(BJ)": 155.9, "CCSD(T)": 136.8, "ωB97M-V in C-PCM": 125.6}, {"member": "Si(CH₂SiH₃)(OH)₂–CH₂SiH₃", "note": "Associative.", "ωB97M-V": 141.9, "PBE0-D3(BJ)": 143.3, "r²SCAN-D4": 134.3, "LC-ωPBE-D3(BJ)": 162.4, "ωB97M-V in C-PCM": 133.0}, {"member": "Si(CH₂SiH₃)₂(OH)–CH₂SiH₃", "note": "Associative.", "ωB97M-V": 145.2, "PBE0-D3(BJ)": 150.2, "r²SCAN-D4": 138.6, "LC-ωPBE-D3(BJ)": 167.2, "ωB97M-V in C-PCM": 138.3}], "agreement": {"margin": 4.0, "all methods": {"on_each_member's_sign": {"agree": 3, "disagree": 0}, "on_each_pair's_order": {"agree": 2, "disagree": 0, "too_close_to_tell": 1}}, "PBE0-D3(BJ) against ωB97M-V": {"on_each_member's_sign": {"agree": 3, "disagree": 0}, "on_each_pair's_order": {"agree": 2, "disagree": 0, "too_close_to_tell": 1}, "mean_difference": 1.7, "mean_absolute_difference_as_percent_of_the_mean_size": 1.8, "mean_absolute_difference_in_changes_between_members_as_percent_of_their_mean_size": 70.8}, "r²SCAN-D4 against ωB97M-V": {"on_each_member's_sign": {"agree": 3, "disagree": 0}, "on_each_pair's_order": {"agree": 2, "disagree": 0, "too_close_to_tell": 1}, "mean_difference": -8.27, "mean_absolute_difference_as_percent_of_the_mean_size": 5.9, "mean_absolute_difference_in_changes_between_members_as_percent_of_their_mean_size": 44.9}, "LC-ωPBE-D3(BJ) against ωB97M-V": {"on_each_member's_sign": {"agree": 3, "disagree": 0}, "on_each_pair's_order": {"agree": 2, "disagree": 0, "too_close_to_tell": 1}, "mean_difference": 20.7, "mean_absolute_difference_as_percent_of_the_mean_size": 14.7, "mean_absolute_difference_in_changes_between_members_as_percent_of_their_mean_size": 27.0}, "ωB97M-V in C-PCM against ωB97M-V": {"on_each_member's_sign": {"agree": 3, "disagree": 0}, "on_each_pair's_order": {"agree": 2, "disagree": 0, "too_close_to_tell": 1}, "mean_difference": -8.83, "mean_absolute_difference_as_percent_of_the_mean_size": 6.3, "mean_absolute_difference_in_changes_between_members_as_percent_of_their_mean_size": 42.7}}}, {"quantity": "the path's highest free energy above the separate reactants at 25 °C, in kJ/mol", "methods_and_checks": ["Each cluster is a free molecule, whose name gives the bond that breaks after a dash, or as atoms 1 and 2 of its SMILES, and one step's rate isn't a film's etch rate. The functionals' values are def2-TZVPD single points by PySCF 2.15.1, in SMD water unless another continuum is named, on B3LYP-D4's structures, which a learned potential proposed, and with B3LYP-D4's vibrations. Any CCSD(T) is Psi4 1.11's DLPNO, with MP2's correction to the basis limit and ωB97M-V's solvation. The separate reactants are the cluster alone, and the etchant with its waters, each at 1 mol/L but for water, which is pure. Every method's barrier is along the path whose top is the lowest found by ωB97M-V, though it may start from a minimum beside that path, and every method's highest free energy is on that same path, which needn't be the lowest by the other methods. These calculations missed their check against measurements. ωB97M-V's barriers are 13 kJ/mol (17%) off on average for molecules in water, and order 49 of 53 clearly different pairs rightly, but its differences are about as far off as the measured ones are large. Against films' etch rates it's 27 kJ/mol (30%) off for Si, Ge and their compounds, and 44 (54%) too low for metals' oxides. It orders only 24 of 35 clear pairs of films rightly, and wrongly makes nitride faster than silica in dilute HF, and Ge slower than Si in H₂O₂."], "members": [{"member": "Si(OH)₃–CH₂SiH₃", "ωB97M-V": 136.3, "PBE0-D3(BJ)": 135.0, "r²SCAN-D4": 125.7, "LC-ωPBE-D3(BJ)": 155.9, "CCSD(T)": 136.8, "ωB97M-V in C-PCM": 125.6}, {"member": "Si(CH₂SiH₃)(OH)₂–CH₂SiH₃", "ωB97M-V": 141.9, "PBE0-D3(BJ)": 143.3, "r²SCAN-D4": 134.3, "LC-ωPBE-D3(BJ)": 162.4, "ωB97M-V in C-PCM": 133.0}, {"member": "Si(CH₂SiH₃)₂(OH)–CH₂SiH₃", "ωB97M-V": 145.2, "PBE0-D3(BJ)": 150.2, "r²SCAN-D4": 138.6, "LC-ωPBE-D3(BJ)": 167.2, "ωB97M-V in C-PCM": 138.3}], "agreement": {"margin": 4.0, "all methods": {"on_each_member's_sign": {"agree": 3, "disagree": 0}, "on_each_pair's_order": {"agree": 2, "disagree": 0, "too_close_to_tell": 1}}, "PBE0-D3(BJ) against ωB97M-V": {"on_each_member's_sign": {"agree": 3, "disagree": 0}, "on_each_pair's_order": {"agree": 2, "disagree": 0, "too_close_to_tell": 1}, "mean_difference": 1.7, "mean_absolute_difference_as_percent_of_the_mean_size": 1.8, "mean_absolute_difference_in_changes_between_members_as_percent_of_their_mean_size": 70.8}, "r²SCAN-D4 against ωB97M-V": {"on_each_member's_sign": {"agree": 3, "disagree": 0}, "on_each_pair's_order": {"agree": 2, "disagree": 0, "too_close_to_tell": 1}, "mean_difference": -8.27, "mean_absolute_difference_as_percent_of_the_mean_size": 5.9, "mean_absolute_difference_in_changes_between_members_as_percent_of_their_mean_size": 44.9}, "LC-ωPBE-D3(BJ) against ωB97M-V": {"on_each_member's_sign": {"agree": 3, "disagree": 0}, "on_each_pair's_order": {"agree": 2, "disagree": 0, "too_close_to_tell": 1}, "mean_difference": 20.7, "mean_absolute_difference_as_percent_of_the_mean_size": 14.7, "mean_absolute_difference_in_changes_between_members_as_percent_of_their_mean_size": 27.0}, "ωB97M-V in C-PCM against ωB97M-V": {"on_each_member's_sign": {"agree": 3, "disagree": 0}, "on_each_pair's_order": {"agree": 2, "disagree": 0, "too_close_to_tell": 1}, "mean_difference": -8.83, "mean_absolute_difference_as_percent_of_the_mean_size": 6.3, "mean_absolute_difference_in_changes_between_members_as_percent_of_their_mean_size": 42.7}}}]}